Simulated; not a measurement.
{"series": "Wet etching by H₃O⁺ (hydrolysis), with 3 further water molecules: Si–H, with H or SiH₃ on the centre", "what_changes": "the number of SiH₃ groups on the centre", "about": "These values are gathered from the members' own records, and the series may have further members that aren't given here. A pair of members is compared in the methods that have both. The methods disagree on it if two put it in opposite orders, each by more than any stated margin, and it's otherwise too close to tell if one is within that margin. Signs are counted likewise. A percentage is null where the mean size is within the margin. Agreement between methods doesn't show that they're right.", "quantities": [{"quantity": "the free-energy barrier at 25 °C, in kJ/mol, as the largest rise from the separate reactants, their complex or an intermediate", "methods_and_checks": ["Each cluster is a free molecule, whose name gives the bond that breaks after a dash, or as atoms 1 and 2 of its SMILES, and one step's rate isn't a film's etch rate. The functionals' values are def2-TZVPD single points by PySCF 2.15.1, in SMD water unless another continuum is named, on B3LYP-D4's structures, which a learned potential proposed, and with B3LYP-D4's vibrations. Any CCSD(T) is Psi4 1.11's DLPNO, with MP2's correction to the basis limit and ωB97M-V's solvation. The separate reactants are the cluster alone, and the etchant with its waters, each at 1 mol/L but for water, which is pure. Every method's barrier is along the path whose top is the lowest found by ωB97M-V, though it may start from a minimum beside that path, and every method's highest free energy is on that same path, which needn't be the lowest by the other methods. These calculations missed their check against measurements. ωB97M-V's barriers are 13 kJ/mol (17%) off on average for molecules in water, and order 49 of 53 clearly different pairs rightly, but its differences are about as far off as the measured ones are large. Against films' etch rates it's 27 kJ/mol (30%) off for Si, Ge and their compounds, and 44 (54%) too low for metals' oxides. It orders only 24 of 35 clear pairs of films rightly, and wrongly makes nitride faster than silica in dilute HF, and Ge slower than Si in H₂O₂.", "H₃O⁺ has to stay beside the bond, and one of its own few waters attacks, so its barrier is probably higher than in a bath. ", "Water's own path also runs in such a bath, so a barrier above water's doesn't mean that this etchant slows the step."], "members": [{"member": "SiH₃–H", "note": "Direct.", "PBE0-D3(BJ)": 124.2, "r²SCAN-D4": 116.9, "LC-ωPBE-D3(BJ)": 131.9, "CCSD(T)": 137.9, "ωB97M-V in C-PCM": 128.6}, {"member": "SiH₂(SiH₃)–H", "note": "Direct. Its record lists a doubt.", "PBE0-D3(BJ)": 127.0, "r²SCAN-D4": 119.5, "LC-ωPBE-D3(BJ)": 135.1, "CCSD(T)": 142.7, "ωB97M-V in C-PCM": 132.8}, {"member": "SiH(SiH₃)₂–H", "note": "Direct.", "PBE0-D3(BJ)": 133.5, "r²SCAN-D4": 127.1, "LC-ωPBE-D3(BJ)": 139.4, "CCSD(T)": 150.4, "ωB97M-V in C-PCM": 138.7}, {"member": "Si(SiH₃)₃–H", "note": "Direct.", "PBE0-D3(BJ)": 130.6, "r²SCAN-D4": 125.3, "LC-ωPBE-D3(BJ)": 136.7, "CCSD(T)": 150.5, "ωB97M-V in C-PCM": 141.1}]}, {"quantity": "the path's highest free energy above the separate reactants at 25 °C, in kJ/mol", "methods_and_checks": ["Each cluster is a free molecule, whose name gives the bond that breaks after a dash, or as atoms 1 and 2 of its SMILES, and one step's rate isn't a film's etch rate. The functionals' values are def2-TZVPD single points by PySCF 2.15.1, in SMD water unless another continuum is named, on B3LYP-D4's structures, which a learned potential proposed, and with B3LYP-D4's vibrations. Any CCSD(T) is Psi4 1.11's DLPNO, with MP2's correction to the basis limit and ωB97M-V's solvation. The separate reactants are the cluster alone, and the etchant with its waters, each at 1 mol/L but for water, which is pure. Every method's barrier is along the path whose top is the lowest found by ωB97M-V, though it may start from a minimum beside that path, and every method's highest free energy is on that same path, which needn't be the lowest by the other methods. These calculations missed their check against measurements. ωB97M-V's barriers are 13 kJ/mol (17%) off on average for molecules in water, and order 49 of 53 clearly different pairs rightly, but its differences are about as far off as the measured ones are large. Against films' etch rates it's 27 kJ/mol (30%) off for Si, Ge and their compounds, and 44 (54%) too low for metals' oxides. It orders only 24 of 35 clear pairs of films rightly, and wrongly makes nitride faster than silica in dilute HF, and Ge slower than Si in H₂O₂.", "H₃O⁺ has to stay beside the bond, and one of its own few waters attacks, so its barrier is probably higher than in a bath. ", "Water's own path also runs in such a bath, so a barrier above water's doesn't mean that this etchant slows the step."], "members": [{"member": "SiH₃–H", "PBE0-D3(BJ)": 124.2, "r²SCAN-D4": 116.9, "LC-ωPBE-D3(BJ)": 131.9, "CCSD(T)": 137.9, "ωB97M-V in C-PCM": 128.6}, {"member": "SiH₂(SiH₃)–H", "PBE0-D3(BJ)": 127.0, "r²SCAN-D4": 119.5, "LC-ωPBE-D3(BJ)": 135.1, "CCSD(T)": 142.7, "ωB97M-V in C-PCM": 132.8}, {"member": "SiH(SiH₃)₂–H", "PBE0-D3(BJ)": 133.5, "r²SCAN-D4": 127.1, "LC-ωPBE-D3(BJ)": 139.4, "CCSD(T)": 150.4, "ωB97M-V in C-PCM": 138.7}, {"member": "Si(SiH₃)₃–H", "PBE0-D3(BJ)": 130.6, "r²SCAN-D4": 125.3, "LC-ωPBE-D3(BJ)": 136.7, "CCSD(T)": 150.5, "ωB97M-V in C-PCM": 141.1}]}]}